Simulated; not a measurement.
{"material": "Cmc2₁ Rb₂S₃(010) on Cmc2₁ Ca₃Ti₂O₇(100)", "family": "junctions of semiconductors and insulators", "design": {"substrate": "Ca3Ti2O7", "film": "Rb2S3", "fit": 1}, "method": "One abrupt interface between two stoichiometric slabs in vacuum, at 0 K, with the film strained to the substrate. Indices are on the axes of each space group's standard setting. Each crystal was relaxed beforehand in r²SCAN+rVV10 in VASP. The learned potential PET-MAD ranked its faces and endings, and with D3 chose the arrangement, and but for magnetic metals and some other magnets set the film's thinning and inner displacements and each slab's far face, which DFT holds as they are. r²SCAN+rVV10 in our DFT code (PAW, 480 eV, dipole correction) relaxed up to 6 Å on each side of the interface, and the same atoms of each slab alone, for up to three pairs of endings. The values are those of the pair with the highest work of separation less the cost of its two cuts, which is the potential's less what the bare slabs gain in DFT. Band edges are those of the unstrained bulk crystals in HSE06, plus any spin–orbit shift from r²SCAN in VASP, lined up by the atoms' potentials in each slab's middle, and followed to the interface along any field there.", "check_against_measurements": {"summary": "The valence offsets were compared with published measurements on 103 pairs, whatever face was measured, and the conduction offsets on 40, many of them derived from measured gaps. They were 0.91 and 0.93 eV off (root mean square). Half of the valence offsets were within 0.38 eV, but 19 missed by over 1 eV, and the worst by 3.9 eV. Sorted afterwards, those with a face that is said to be made neutral by a partly filled plane, or with a warning of a field, did no better than predicting no change, and those with a gap of over 6 eV were about 1.2 eV off. The work and the dipole are unchecked. About a fifth of the library was added after this comparison: most of its magnets, ordered alloys and semimetals, every crystal of over 24 atoms, and those with Pr, Nd or a noble gas.", "properties": {"valence offset": {"bar": "missed, with a mean error in a change of 0.92 eV, against a bar of 0.35 and 1.76 for predicting no change", "least_change_taken_as_resolved": "0.95 eV"}, "conduction offset": {"bar": "missed, with a mean error in a change of 0.70 eV, against a bar of 0.35 and 1.42 for predicting no change", "least_change_taken_as_resolved": "0.95 eV"}}}, "known_limit": "Our DFT code often warns that a k-mesh, which is shifted off Γ, lacks the crystal's symmetry. For 107 bulk crystals with that warning, the HSE06 gaps were within 0.1 eV of VASP's. Its effect on the slabs is untested.", "warnings": ["Nothing tests how far the two crystals would react in time, or whether this interface could be grown. Other faces, endings or oxygen contents can give very different values."], "substrate": {"formula": "Ca3Ti2O7", "space_group": "Cmc2_1", "lattice_lengths_A": [19.41, 5.4, 5.436], "face": "(100)", "cells_in_the_ending": 1, "outer_planes_before_relaxing": "Ca₂O₂, Ti₂O₂ at 1.8 Å, O₂ at 2.2 Å", "on_the_relaxed_bare_face": "each element's outermost atom lies at a depth of 0.0 Å for O, 0.2 Å for Ca and 1.9 Å for Ti", "hse06_gap_eV": 4.03, "r2scan_rvv10_gap_without_spin_orbit_coupling_eV": 2.87, "spin_orbit_coupling_included": false, "bare_ionisation_energy_eV": 5.39, "bare_electron_affinity_eV": 1.36}, "film": {"formula": "Rb2S3", "space_group": "Cmc2_1", "lattice_lengths_A": [7.463, 10.368, 7.638], "face": "(010)", "cells_in_the_ending": 1, "outer_planes_before_relaxing": "Rb, Rb at 0.3 Å, S₂ at 0.9 Å, S at 1.4 Å", "on_the_relaxed_bare_face": "each element's outermost atom lies at a depth of 0.0 Å for Rb and 0.7 Å for S", "note": "The lattice lengths are the unstrained crystal's, and the bare levels the strained film's.", "hse06_gap_eV": 2.4, "r2scan_rvv10_gap_without_spin_orbit_coupling_eV": 1.59, "spin_orbit_coupling_included": true, "bare_ionisation_energy_eV": 3.48, "bare_electron_affinity_eV": 1.09}, "fit": "1 cell of Rb₂S₃(010) on 2 of Ca₃Ti₂O₇(100), with [001] along [011], in 58.7 Å² and 136 atoms; the film is strained by +2.7% and +0.3% in the plane and −1.2% along its normal", "values": {"valence_offset_eV": 1.22, "conduction_offset_eV": -0.42, "work_of_separation_J_per_m2": 0.49, "shortest_distance_across_A": 2.7, "interface_dipole_eV": -0.69, "alignment": "straddling (type I), with the lower conduction edge in Rb₂S₃ and the higher valence edge in Rb₂S₃"}, "standard_errors": {"work_of_separation_J_per_m2": 0.02, "valence_offset_eV": 0.45, "conduction_offset_eV": 0.45, "interface_dipole_eV": 0.47, "shortest_distance_across_A": 0.1}, "definitions": {"valence_offset_eV": "The film's valence edge less the substrate's.", "conduction_offset_eV": "The film's conduction edge less the substrate's.", "work_of_separation_J_per_m2": "The energy to part the interface into two relaxed slabs, with the film still strained.", "shortest_distance_across_A": "The shortest distance between an atom of the substrate and one of the film.", "interface_dipole_eV": "How far joining raises the film's levels against the substrate's, from where a common vacuum level puts them.", "standard_errors": "Rough allowances for tied endings, a field in a slab, charge in r²SCAN's bands or a semimetal's gap on the k-mesh. They aren't statistical, and leave out the method's own error."}, "search": ["the learned potential PET-MAD, with D3's dispersion, relaxed 32 placings of 2 pairs of endings, and has a work of separation of 0.56 J/m² for this one", "Ca₃Ti₂O₇ ends, before relaxing and in one cell of its face, in Ca₂O₂, Ti₂O₂ at 1.8 Å, O₂ at 2.2 Å", "Rb₂S₃ ends, before relaxing and in one cell of its face, in Rb, Rb at 0.3 Å, S₂ at 0.9 Å, S at 1.4 Å"], "other_endings": ["in the same DFT with Rb₂S₃ ending in S, S₂ at 0.5 Å, Rb at 1.0 Å, Rb at 1.4 Å, which ranks 0.06 J/m² behind: valence offset +0.33 eV, conduction offset −1.31 eV, dipole +0.25 eV and work of separation 0.46 J/m², with a bare ionisation energy of 5.32 eV for Rb₂S₃ and Rb–O nearest across (its joined cell's furthest atom, of Rb, moved 0.43 Å)", "another pair of endings ties with the first, in this ranking or in the potential's alone, so its values could have come first"], "bonding": "shortest distance across 2.70 Å (Rb–O, the film's atom first); contacts within 1.17 times their covalent radii and 0.7 Å of both atoms' shortest: Rb–O 3.4 per nm² at 2.70–2.75 Å, S–Ca 3.4 per nm² at 3.05–3.08 Å", "structure": {"cell_A": [[5.4, 5.436, 0.0], [-5.4, 5.436, 0.0], [0.0, 0.0, 51.84]], "symbols": "O O Ca Ca O O Ti Ti O O Ca Ca O O O O Ti Ti O O Ca Ca O O O O Ca Ca O O Ti Ti O O Ca Ca O O O O Ti Ti O O Ca Ca O O O O Ca Ca O O Ti Ti O O Ca Ca O O O O Ti Ti O O Ca Ca O O O O Ca Ca O O Ti Ti O O Ca Ca O O O O Ti Ti O O Ca Ca O O Rb Rb S S S S S S Rb Rb Rb Rb S S S S S S Rb Rb Rb Rb S S S S S S Rb Rb Rb Rb S S S S S S Rb Rb", "substrate_atoms": 96, "positions_from_the_learned_potential_A": [[1.7, 2.78, 6.71], [-1.69, 5.5, 6.71], [-3.94, 5.89, 6.92], [-1.45, 8.62, 6.92], [0.25, 4.52, 8.33], [-0.25, 7.24, 8.33], [1.35, 2.98, 8.56], [-1.35, 5.7, 8.57], [-2.94, 6.73, 8.87], [2.95, 4.01, 8.87], [-1.36, 8.17, 10.53], [-4.04, 5.44, 10.53], [-0.97, 5.73, 10.51], [0.97, 3.01, 10.51], [2.91, 4.06, 12.14], [-2.91, 6.78, 12.14], [-1.35, 5.66, 12.43], [1.35, 2.95, 12.43], [-0.21, 7.2, 12.67], [0.21, 4.49, 12.67], [-1.39, 8.56, 14.14], [-4.01, 5.84, 14.14], [-1.69, 5.54, 14.34], [1.69, 2.82, 14.34], [-1.01, 8.26, 16.37], [-4.39, 5.54, 16.37], [-1.31, 5.84, 16.57], [1.31, 3.12, 16.57], [2.91, 4.49, 18.04], [-2.91, 7.2, 18.04], [-1.35, 8.38, 18.28], [-4.05, 5.66, 18.28], [-0.21, 6.78, 18.57], [0.21, 4.06, 18.57], [1.33, 2.75, 20.19], [-1.33, 5.46, 20.19], [-3.64, 5.75, 20.21], [-1.74, 8.42, 20.19], [0.25, 4.01, 21.88], [-0.25, 6.73, 21.86], [-4.03, 5.72, 22.13], [-1.36, 8.41, 22.15], [-2.95, 7.24, 22.46], [2.92, 4.5, 22.34], [1.23, 3.16, 23.96], [-1.3, 5.97, 23.95], [-4.44, 5.47, 23.98], [-0.92, 8.31, 23.98], [1.7, 8.22, 6.71], [3.7, 5.5, 6.71], [1.46, 5.89, 6.92], [-1.45, 3.18, 6.92], [0.25, 9.96, 8.33], [-0.25, 1.8, 8.33], [1.35, 8.41, 8.56], [4.05, 5.7, 8.57], [2.46, 6.73, 8.87], [-2.45, 4.01, 8.87], [-1.36, 2.73, 10.53], [1.36, 5.44, 10.53], [4.43, 5.73, 10.51], [0.97, 8.44, 10.51], [-2.49, 4.06, 12.14], [2.49, 6.78, 12.14], [4.05, 5.66, 12.43], [1.35, 8.38, 12.43], [-0.21, 1.77, 12.67], [0.21, 9.92, 12.67], [-1.39, 3.12, 14.14], [1.39, 5.84, 14.14], [3.71, 5.54, 14.34], [1.69, 8.26, 14.34], [-1.01, 2.82, 16.37], [1.01, 5.54, 16.37], [4.09, 5.84, 16.57], [1.31, 8.56, 16.57], [-2.49, 4.49, 18.04], [2.49, 7.2, 18.04], [-1.35, 2.95, 18.28], [1.35, 5.66, 18.28], [-0.21, 1.34, 18.57], [0.21, 9.5, 18.57], [1.35, 8.15, 20.17], [4.05, 5.44, 20.18], [1.71, 5.71, 20.19], [-1.73, 3.03, 20.2], [0.24, 9.47, 21.79], [-0.22, 1.31, 21.8], [1.32, 5.68, 22.14], [-1.34, 2.99, 22.16], [2.46, 7.21, 22.31], [-2.44, 4.52, 22.42], [1.3, 8.62, 23.67], [4.14, 5.85, 23.67], [1.02, 5.55, 24.02], [-1.06, 2.7, 24.0], [-1.05, 3.48, 45.13], [-2.01, 7.97, 44.92], [4.18, 5.72, 44.39], [1.15, 8.79, 44.38], [-4.61, 5.36, 43.95], [0.77, 5.33, 43.06], [1.15, 3.32, 42.61], [-1.24, 5.71, 42.62], [-2.18, 2.35, 41.97], [-0.89, 9.1, 41.6], [-3.63, 6.33, 40.2], [0.55, 5.12, 39.82], [1.48, 8.43, 39.24], [3.81, 6.02, 39.24], [-1.92, 2.59, 38.79], [-1.92, 8.03, 37.9], [-1.59, 6.01, 37.45], [1.48, 2.99, 37.46], [-4.85, 5.12, 36.88], [1.77, 6.33, 36.49], [-0.93, 3.62, 35.08], [-2.15, 7.84, 34.7], [4.18, 5.71, 34.12], [1.11, 8.73, 34.12], [-4.62, 5.31, 33.67], [0.78, 5.31, 32.78], [1.11, 3.3, 32.33], [-1.22, 5.71, 32.34], [-2.15, 2.41, 31.76], [-0.93, 9.05, 31.37], [-3.58, 6.37, 29.93], [0.47, 5.01, 29.55], [1.46, 8.44, 29.05], [3.84, 6.04, 29.06], [-1.95, 2.6, 28.56], [-1.96, 7.98, 27.46], [-1.6, 5.97, 26.97], [1.47, 2.98, 26.93], [-4.83, 5.16, 26.72], [1.65, 6.28, 26.55]], "relaxed_positions_A": [[1.7, 2.78, 6.71], [-1.69, 5.5, 6.71], [-3.94, 5.89, 6.92], [-1.45, 8.62, 6.92], [0.25, 4.52, 8.33], [-0.25, 7.24, 8.33], [1.35, 2.98, 8.56], [-1.35, 5.7, 8.57], [-2.94, 6.73, 8.87], [2.95, 4.01, 8.87], [-1.36, 8.17, 10.53], [-4.04, 5.44, 10.53], [-0.97, 5.73, 10.51], [0.97, 3.01, 10.51], [2.91, 4.06, 12.14], [-2.91, 6.78, 12.14], [-1.35, 5.66, 12.43], [1.35, 2.95, 12.43], [-0.21, 7.2, 12.67], [0.21, 4.49, 12.67], [-1.39, 8.56, 14.14], [-4.01, 5.84, 14.14], [-1.69, 5.54, 14.34], [1.69, 2.82, 14.34], [-1.01, 8.26, 16.37], [-4.39, 5.54, 16.37], [-1.31, 5.84, 16.57], [1.31, 3.12, 16.57], [2.91, 4.49, 18.04], [-2.91, 7.2, 18.04], [-1.35, 8.38, 18.28], [-4.05, 5.66, 18.28], [-0.21, 6.78, 18.57], [0.21, 4.06, 18.57], [1.33, 2.74, 20.2], [-1.32, 5.44, 20.19], [-3.63, 5.75, 20.21], [-1.74, 8.42, 20.2], [0.25, 4.01, 21.88], [-0.25, 6.74, 21.87], [-4.02, 5.71, 22.13], [-1.36, 8.41, 22.15], [-2.95, 7.26, 22.46], [2.93, 4.52, 22.33], [1.22, 3.16, 23.95], [-1.3, 5.97, 23.94], [-4.43, 5.48, 24.0], [-0.94, 8.31, 23.99], [1.7, 8.22, 6.71], [3.7, 5.5, 6.71], [1.46, 5.89, 6.92], [-1.45, 3.18, 6.92], [0.25, 9.96, 8.33], [-0.25, 1.8, 8.33], [1.35, 8.41, 8.56], [4.05, 5.7, 8.57], [2.46, 6.73, 8.87], [-2.45, 4.01, 8.87], [-1.36, 2.73, 10.53], [1.36, 5.44, 10.53], [4.43, 5.73, 10.51], [0.97, 8.44, 10.51], [-2.49, 4.06, 12.14], [2.49, 6.78, 12.14], [4.05, 5.66, 12.43], [1.35, 8.38, 12.43], [-0.21, 1.77, 12.67], [0.21, 9.92, 12.67], [-1.39, 3.12, 14.14], [1.39, 5.84, 14.14], [3.71, 5.54, 14.34], [1.69, 8.26, 14.34], [-1.01, 2.82, 16.37], [1.01, 5.54, 16.37], [4.09, 5.84, 16.57], [1.31, 8.56, 16.57], [-2.49, 4.49, 18.04], [2.49, 7.2, 18.04], [-1.35, 2.95, 18.28], [1.35, 5.66, 18.28], [-0.21, 1.34, 18.57], [0.21, 9.5, 18.57], [1.34, 8.14, 20.17], [4.05, 5.43, 20.18], [1.7, 5.7, 20.2], [-1.73, 3.03, 20.2], [0.24, 9.47, 21.79], [-0.22, 1.31, 21.81], [1.33, 5.67, 22.15], [-1.34, 2.98, 22.15], [2.46, 7.22, 22.31], [-2.44, 4.54, 22.42], [1.29, 8.62, 23.67], [4.15, 5.85, 23.67], [1.03, 5.54, 24.03], [-1.06, 2.7, 24.01], [-1.06, 3.48, 45.15], [-2.01, 7.96, 44.94], [4.17, 5.71, 44.41], [1.14, 8.78, 44.4], [-4.62, 5.35, 43.97], [0.76, 5.32, 43.08], [1.14, 3.31, 42.62], [-1.25, 5.7, 42.63], [-2.19, 2.34, 41.99], [-0.89, 9.09, 41.62], [-3.64, 6.33, 40.22], [0.54, 5.12, 39.84], [1.47, 8.42, 39.25], [3.8, 6.01, 39.26], [-1.93, 2.59, 38.81], [-1.93, 8.02, 37.92], [-1.6, 6.01, 37.47], [1.47, 2.98, 37.47], [-4.86, 5.12, 36.89], [1.76, 6.32, 36.51], [-0.94, 3.61, 35.1], [-2.16, 7.83, 34.72], [4.17, 5.7, 34.13], [1.1, 8.73, 34.14], [-4.63, 5.3, 33.69], [0.77, 5.3, 32.8], [1.1, 3.29, 32.35], [-1.23, 5.7, 32.35], [-2.16, 2.4, 31.77], [-0.94, 9.04, 31.39], [-3.59, 6.37, 29.91], [0.47, 5.01, 29.56], [1.45, 8.42, 29.08], [3.83, 6.03, 29.08], [-1.95, 2.6, 28.59], [-1.94, 7.97, 27.5], [-1.6, 5.96, 27.01], [1.48, 2.96, 26.98], [-4.83, 5.16, 26.7], [1.65, 6.27, 26.55]], "largest_force_eV_per_A": 0.044}, "run_times": ["structure search with the learned potential PET-MAD and D3 (136 atoms): 230 s on 16 vCPUs (AMD EPYC).", "r²SCAN+rVV10 potentials and edges of a bulk crystal in our DFT code, 2 runs (10 to 24 atoms): 9 s each on 16 vCPUs (AMD EPYC).", "HSE06 band edges of a bulk crystal in our DFT code (24 atoms): 19 s on 60 vCPUs (AMD EPYC).", "HSE06 band edges of a bulk crystal in our DFT code (10 atoms): 13 s on 16 vCPUs (AMD EPYC).", "r²SCAN+rVV10 relaxation of a slab in our DFT code, 5 runs (40 to 136 atoms): 38 to 372 s each on 16 vCPUs (AMD EPYC, Intel Xeon).", "r²SCAN+rVV10 single point of a slab in our DFT code, 5 runs (40 to 136 atoms): 25 to 338 s each on 16 vCPUs (AMD EPYC, Intel Xeon)."]}